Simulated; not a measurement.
{"series": "Wet etching by HF with H₃O⁺, with 3 further water molecules: Si(CH₃)₂ in a ring of O and SiH₂", "what_changes": "the ring's size", "about": "These values are gathered from the members' own records, and the series may have further members that aren't given here. A pair of members is compared in the methods that have both. The methods disagree on it if two put it in opposite orders, each by more than any stated margin, and it's otherwise too close to tell if one is within that margin. Signs are counted likewise. A percentage is null where the mean size is within the margin. Agreement between methods doesn't show that they're right.", "quantities": [{"quantity": "the free-energy barrier at 25 °C, in kJ/mol, as the largest rise from the separate reactants, their complex or an intermediate", "methods_and_checks": ["Each cluster is a free molecule, whose name gives the bond that breaks after a dash, or as atoms 1 and 2 of its SMILES, and one step's rate isn't a film's etch rate. The functionals' values are def2-TZVPD single points by PySCF 2.15.1, in SMD water unless another continuum is named, on B3LYP-D4's structures, which a learned potential proposed, and with B3LYP-D4's vibrations. Any CCSD(T) is Psi4 1.11's DLPNO, with MP2's correction to the basis limit and ωB97M-V's solvation. The separate reactants are the cluster alone, and the etchant with its waters, each at 1 mol/L but for water, which is pure. Every method's barrier is along the path whose top is the lowest found by ωB97M-V, though it may start from a minimum beside that path, and every method's highest free energy is on that same path, which needn't be the lowest by the other methods. These calculations missed their check against measurements. ωB97M-V's barriers are 13 kJ/mol (17%) off on average for molecules in water, and order 49 of 53 clearly different pairs rightly, but its differences are about as far off as the measured ones are large. Against films' etch rates it's 27 kJ/mol (30%) off for Si, Ge and their compounds, and 44 (54%) too low for metals' oxides. It orders only 24 of 35 clear pairs of films rightly, and wrongly makes nitride faster than silica in dilute HF, and Ge slower than Si in H₂O₂.", "The etchant's parts start together, and the cost of bringing them together from a dilute bath is left out."], "members": [{"member": "Si(CH₃)₂–O in the ring Si(CH₃)₂O(SiH₂O)", "note": "Associative. Its zero leaves out the coming together of HF and H₃O⁺ from a dilute bath, whose free energy is +21 kJ/mol by ωB97M-V at 1 mol/L, from three waters round each.", "ωB97M-V": 36.3, "PBE0-D3(BJ)": 42.0, "r²SCAN-D4": 37.9, "LC-ωPBE-D3(BJ)": 43.2}, {"member": "Si(CH₃)₂–O in the ring Si(CH₃)₂O(SiH₂O)₂", "note": "Direct. Its zero leaves out the coming together of HF and H₃O⁺ from a dilute bath, whose free energy is +21 kJ/mol by ωB97M-V at 1 mol/L, from three waters round each.", "ωB97M-V": 83.9, "PBE0-D3(BJ)": 88.3, "r²SCAN-D4": 83.5, "LC-ωPBE-D3(BJ)": 87.6, "ωB97M-V in C-PCM": 96.9}, {"member": "Si(CH₃)₂–O in the ring Si(CH₃)₂O(SiH₂O)₃", "note": "Direct. Its zero leaves out the coming together of HF and H₃O⁺ from a dilute bath, whose free energy is +21 kJ/mol by ωB97M-V at 1 mol/L, from three waters round each.", "ωB97M-V": 87.5, "PBE0-D3(BJ)": 92.9, "r²SCAN-D4": 88.3, "LC-ωPBE-D3(BJ)": 90.0, "ωB97M-V in C-PCM": 97.0}]}, {"quantity": "the path's highest free energy above the separate reactants at 25 °C, in kJ/mol", "methods_and_checks": ["Each cluster is a free molecule, whose name gives the bond that breaks after a dash, or as atoms 1 and 2 of its SMILES, and one step's rate isn't a film's etch rate. The functionals' values are def2-TZVPD single points by PySCF 2.15.1, in SMD water unless another continuum is named, on B3LYP-D4's structures, which a learned potential proposed, and with B3LYP-D4's vibrations. Any CCSD(T) is Psi4 1.11's DLPNO, with MP2's correction to the basis limit and ωB97M-V's solvation. The separate reactants are the cluster alone, and the etchant with its waters, each at 1 mol/L but for water, which is pure. Every method's barrier is along the path whose top is the lowest found by ωB97M-V, though it may start from a minimum beside that path, and every method's highest free energy is on that same path, which needn't be the lowest by the other methods. These calculations missed their check against measurements. ωB97M-V's barriers are 13 kJ/mol (17%) off on average for molecules in water, and order 49 of 53 clearly different pairs rightly, but its differences are about as far off as the measured ones are large. Against films' etch rates it's 27 kJ/mol (30%) off for Si, Ge and their compounds, and 44 (54%) too low for metals' oxides. It orders only 24 of 35 clear pairs of films rightly, and wrongly makes nitride faster than silica in dilute HF, and Ge slower than Si in H₂O₂.", "The etchant's parts start together, and the cost of bringing them together from a dilute bath is left out."], "members": [{"member": "Si(CH₃)₂–O in the ring Si(CH₃)₂O(SiH₂O)", "ωB97M-V": 36.3, "PBE0-D3(BJ)": 42.0, "r²SCAN-D4": 37.9, "LC-ωPBE-D3(BJ)": 43.2}, {"member": "Si(CH₃)₂–O in the ring Si(CH₃)₂O(SiH₂O)₂", "ωB97M-V": 83.9, "PBE0-D3(BJ)": 88.3, "r²SCAN-D4": 83.5, "LC-ωPBE-D3(BJ)": 87.6, "ωB97M-V in C-PCM": 96.9}, {"member": "Si(CH₃)₂–O in the ring Si(CH₃)₂O(SiH₂O)₃", "ωB97M-V": 87.5, "PBE0-D3(BJ)": 92.9, "r²SCAN-D4": 88.3, "LC-ωPBE-D3(BJ)": 90.0, "ωB97M-V in C-PCM": 97.0}]}]}